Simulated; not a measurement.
{"formula": "Ba3Ga(BO3)3", "space_group": "R-3", "property": "effective masses", "method": {"name": "r²SCAN without spin–orbit coupling or phonons, as the bare bands' conductivity masses, averaged over each edge's carriers at 300 K", "program": "The DFT code and BoltzTraP2 26.3.1", "known_error": "We have no test on bands as narrow as its holes', whose masses depend strongly on the functional, and whose real carriers often hop as small polarons, while in our tests the electrons' masses of 12 semiconductors were 8% off HSE06's."}, "notes": ["A carrier's mass is the harmonic mean over directions.", "The distance to the next band is the least at one k-point, among the states within 0.1 eV of the edge.", "Coordinates of k are in the reciprocal axes of the conventional cell.", "The remaining notes are on the crystal's structure and ground state.", "The gap in r²SCAN is typically 20 to 30% too narrow, by our tests."], "values": {"electron_mass_mₑ": 0.78, "electron_masses_by_direction_mₑ": {"in the ab plane": 0.87, "along c": 0.65}, "electron_density_of_states_mass_mₑ": 0.75, "effective_density_of_conduction_states_at_300_K_per_cm3": 1.6e+19, "conduction_bottom_at": "Γ", "distance_to_the_next_conduction_band_eV": 0.77, "hole_mass_mₑ": 12, "hole_masses_by_direction_mₑ": {"in the ab plane": 10, "along c": 18}, "hole_density_of_states_mass_mₑ": 14, "effective_density_of_valence_states_at_300_K_per_cm3": 1.3e+21, "valence_top_at": "zone-boundary point k = (0, 1, 0.5)", "distance_to_the_next_valence_band_eV": 0.0}, "structure": {"cell": {"a": 12.63, "c": 9.124}, "sites": [["Ba", "18f", 0.0381, 0.4715, 0.3025], ["Ga", "3a", 0, 0, 0], ["Ga", "3b", 0, 0, 0.5], ["B", "18f", 0.0522, 0.1762, 0.2332], ["O", "18f", 0.0144, 0.2563, 0.1903], ["O", "18f", 0.0267, 0.8881, 0.1359], ["O", "18f", 0.0458, 0.1486, 0.3815]], "relaxed_in": "r²SCAN", "starting_structure": "a guess, made by putting other elements into another crystal's structure, and relaxing or resizing it with learned potentials"}, "ground_state": {"method": "r²SCAN", "program": "dft", "energy_above_hull_meV_per_atom": 0, "magnetic_order": "none"}, "notes_on_the_results": {"notes": ["Two bands meet at the valence top, to within 5 meV."]}, "run_times": {"this_property": ["r²SCAN single point with band energies, 5 runs (32 atoms, 3×3×3 k-mesh): from 10 s (bands at 30 k-points) to 51 s (bands at 320 k-points) on 16 vCPUs (AMD EPYC), summing to 2.0 min.", "r²SCAN single point with band energies (32 atoms, 3×3×3 k-mesh, bands at 1 k-point): 12 s on 4 vCPUs (AMD EPYC).", "BoltzTraP2, band interpolation and Boltzmann transport (32 atoms, 7 bands, 278 irreducible k-points): 5 s on 4 vCPUs (AMD EPYC).", "Together these used 33 vCPU-minutes."]}}